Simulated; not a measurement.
{"formula": "TiMnAl6", "space_group": "P4/mmm", "property": "plasma frequency and Fermi velocity", "method": {"name": "r²SCAN", "program": "The DFT code and BoltzTraP2 26.3.1", "known_error": "In our tests on 28 metals, its plasma frequencies missed the measured ones by 13% in the median and were mostly too high, most of all in the magnets Fe and FeSn, at 1.7 and 2.6 times the measured."}, "notes": ["BoltzTraP2 interpolated the bands from 1467 irreducible k-points. The sums over the Fermi surface are at 300 K, without spin–orbit coupling. The plasma frequency is Drude's, unscreened. All electrons are taken to have one mean free path λ, which isn't calculated. Correlations that make electrons heavier are left out.", "These are the figures of the magnetic order that is given, and can change much with that order.", "The remaining notes are on the crystal's structure and ground state.", "r²SCAN can give a metal moments that are too large, or that the real one lacks, and can choose the wrong order."], "values": {"plasma_frequency_eV": 2.62, "rms_fermi_velocity_1e5_m_per_s": 3.69, "resistivity_times_mean_free_path_1e-16_ohm_m2": 29.1, "lowest_plasma_frequency_eV": 1.23, "highest_plasma_frequency_eV": 3.09, "resistivity_times_mean_free_path_along_best_axis_1e-16_ohm_m2": 21.4, "resistivity_times_mean_free_path_along_worst_axis_1e-16_ohm_m2": 103}, "structure": {"cell": {"a": 3.811, "c": 8.181}, "sites": [["Ti", "1a", 0, 0, 0], ["Mn", "1d", 0.5, 0.5, 0.5], ["Al", "1b", 0, 0, 0.5], ["Al", "1c", 0.5, 0.5, 0], ["Al", "4i", 0, 0.5, 0.2574]], "relaxed_in": "r²SCAN", "starting_structure": "a guess, made by putting other elements into another crystal's structure, and relaxing or resizing it with learned potentials"}, "ground_state": {"method": "r²SCAN", "program": "dft", "energy_above_hull_meV_per_atom": 0, "magnetic_order": "antiferromagnetic"}, "notes_on_the_results": {"notes": ["The plasma frequency is 3.09 eV in the ab plane and 1.23 along c, with a root mean square of 2.62. On their own k-mesh, these sums have 0.29 states per eV and atom at the Fermi level.", "The resistivity times λ is 21.4 × 10⁻¹⁶ Ω m² in the ab plane and 103 along c, with a harmonic mean of 29.1."]}, "run_times": {"this_property": ["r²SCAN single point with band energies, 10 runs (16 atoms, 392 k-points, spin-polarised): from 13 s (bands at 44 k-points) to 51 s (bands at 588 k-points) on 16 vCPUs (AMD EPYC), summing to 6.0 min.", "BoltzTraP2, band interpolation and Boltzmann transport, 5 runs (16 atoms): from 6 s (16 bands, 588 irreducible k-points) to 25 s (16 bands, 1,467 irreducible k-points) on 4 vCPUs (AMD EPYC), summing to 52 s.", "Together these used 99 vCPU-minutes."]}}